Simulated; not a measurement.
{"property": "energy of slip along a plane", "host": "NiSi2", "host_structure": "fluorite-type", "slip": "slip by 1/2[1 -1 0] on (1 1 0)", "series": ["The slip by 1/2[1 -1 0] on (1 1 0) in fluorite-type crystals", "Slip in fluorite-type NiSi2"], "definition": "It's the generalised stacking-fault energy: the excess over the perfect crystal, for each unit of area, as the crystal above a plane slips on that below. Its highest value is the unstable fault energy, and isn't a dislocation's Peierls barrier. On the straight path the atoms and the cell relax only along the normal. Its second half mirrors its first. On the free path they also relax sideways, at right angles to the vector. No atom relaxes along the vector, and the plane keeps its smallest cell, so a lower route may exist. Where the plane has unlike gaps between its layers of atoms, the curve is for one of them, which the structure shows.", "method": "r²SCAN, with plane waves and PAW, in a leaning periodic cell of 36 atoms with no vacuum, and one slip plane in its 23 Å. The learned potential PET-MAD mapped 143 shifts, up to 1.3 Å to either side of the straight path. Its lowest route gave the free path's starts. The plane waves faded out smoothly about a cutoff of 480 eV, with Gaussian smearing of 0.2 eV, and energies are taken to zero width. It was relaxed on 9×6×1 (generalised) k-points, and its energy is on 15×11×2 (generalised). The DFT code's search for lower electronic states ran on each final structure, on the coarser mesh, and included magnetic ones. PBEsol, RPBE and LDA repeated the highest points as single points on r²SCAN's structures, at 360, 360 and 360 eV. The structures were scaled by 1.001 for PBEsol, 1.017 for RPBE and 0.993 for LDA, which brings the pure host to that functional's own volume. There is no spin–orbit coupling, and no vibration or temperature. Neighbours are listed out to 2.85 Å, or to 1.22 times the nearest one's distance if that is more.", "known_errors": "The energy of slip hasn't been checked against measurements. Cells half as long again moved six curves' tops by 0.3% on average. A search on a wider grid, with about four times the points, found no lower unbroken path for any of 20 curves drawn at random.", "geometry_r2SCAN": {"vector_in_the_printed_cells_ang": [3.809, 0.0, 0.0], "its_length_ang": 3.809, "gap_between_the_atomic_planes_ang": 1.904}, "straight_path": {"highest_energy_mJ_per_m2": {"r2SCAN": 1585, "PBEsol": 1600, "RPBE": 1330, "LDA": 1655}, "agreement": "The methods agree on the sign. They span 325, or 21% of their mean size.", "its_share_of_the_vector": 0.5, "steepest_slope_r2SCAN_GPa": 15.85, "curve_r2SCAN": {"share_of_the_vector": [0.071, 0.143, 0.214, 0.286, 0.357, 0.429, 0.5], "energy_mJ_per_m2": [94.1, 375, 783, 1172, 1428, 1552, 1585], "restoring_stress_GPa": [7.0, 13.38, 15.86, 12.47, 6.9, 2.73, 0.0], "expansion_along_the_normal_ang": [0.01, 0.03, 0.09, 0.19, 0.33, 0.44, 0.48], "shortest_distance_across_the_plane_ang": ["Ni–Si 2.36", "Si–Si 2.42", "Si–Si 2.36", "Si–Si 2.35", "Si–Si 2.37", "Si–Si 2.40", "Si–Si 2.40"]}, "at_the_highest_point_r2SCAN": {"on_the_coarser_mesh_mJ_per_m2": 1608, "nearest_inequivalent_atoms": [{"element": "Ni", "height_ang": -1.41, "neighbours_ang": "2 Si at 2.214, 4 Si at 2.337", "bader_charge_e": -0.86}, {"element": "Si", "height_ang": -1.27, "neighbours_ang": "2 Ni at 2.337, 1 Ni at 2.345, 1 Si at 2.405, 4 Si at 2.692", "bader_charge_e": 0.28}, {"element": "Si", "height_ang": 1.13, "neighbours_ang": "2 Ni at 2.337, 1 Ni at 2.345, 1 Si at 2.405, 4 Si at 2.692", "bader_charge_e": 0.28}, {"element": "Ni", "height_ang": 1.27, "neighbours_ang": "2 Si at 2.214, 4 Si at 2.337", "bader_charge_e": -0.86}, {"element": "Si", "height_ang": 3.03, "neighbours_ang": "1 Ni at 2.214, 2 Ni at 2.332, 1 Ni at 2.338, 2 Si at 2.684, 4 Si at 2.692", "bader_charge_e": 0.63}, {"element": "Ni", "height_ang": 3.05, "neighbours_ang": "2 Si at 2.305, 4 Si at 2.332, 2 Si at 2.345", "bader_charge_e": -0.99}], "cell_ang": [[3.809, 0.0, 0.0], [0.0, 5.386, 0.0], [-1.904, 0.0, 23.333]], "atoms_ang": ["Ni 1.904 2.693 0.779", "Si 0.000 4.040 0.769", "Si 0.000 1.347 0.769", "Ni 0.000 0.000 2.674", "Si 1.904 1.347 2.681", "Si 1.904 4.040 2.681", "Ni 1.904 2.693 4.591", "Si 0.000 4.040 4.578", "Si 0.000 1.347 4.578", "Ni 0.000 0.000 6.474", "Si 1.904 1.347 6.494", "Si 1.904 4.040 6.494", "Ni 1.904 2.693 8.365", "Si 0.000 4.040 8.386", "Si 0.000 1.347 8.386", "Ni 0.000 0.000 10.143", "Si 1.904 1.347 10.285", "Si 1.904 4.040 10.285", "Ni 0.000 2.693 12.831", "Si 1.904 4.040 12.690", "Si 1.904 1.347 12.690", "Ni 1.904 0.000 14.609", "Si 0.000 1.347 14.589", "Si 0.000 4.040 14.589", "Ni 0.000 2.693 16.500", "Si 1.904 4.040 16.480", "Si 1.904 1.347 16.480", "Ni 1.904 0.000 18.383", "Si 0.000 1.347 18.397", "Si 0.000 4.040 18.397", "Ni 0.000 2.693 20.301", "Si 1.904 4.040 20.294", "Si 1.904 1.347 20.294", "Ni 1.904 0.000 22.196", "Si 0.000 1.347 22.205", "Si 0.000 4.040 22.205"]}}, "free_path": "It leapt 1.6 Å sideways between two points, past a ridge that wasn't calculated, so it gives no barrier.", "perfect_crystal_r2SCAN": {"space_group": "Fm-3m (225)", "unstrained_cell_to_which_the_indices_refer": {"a_ang": 5.386, "b_ang": 5.386, "c_ang": 5.386, "alpha": 90.0, "beta": 90.0, "gamma": 90.0}, "bulk_modulus_at_fixed_shape_and_sites_GPa": 162, "atoms": [{"element": "Ni", "neighbours_ang": "8 Si at 2.332", "bader_charge_e": -0.98}, {"element": "Si", "neighbours_ang": "4 Ni at 2.332, 6 Si at 2.693", "bader_charge_e": 0.49}]}, "run_times": ["r²SCAN relaxation of the perfect crystal, in the DFT code (3 atoms): 17 s on 8 vCPUs (AMD EPYC).", "a search of paths of slip on the learned potential PET-MAD (21 atoms): 43 s on 16 vCPUs (AMD EPYC).", "r²SCAN single points of the perfect crystal, in the DFT code (36 atoms): 231 s on 8 vCPUs (AMD EPYC).", "r²SCAN relaxations and single points along a slip, in the DFT code, 22 runs (36 atoms): 113 to 315 s each on 16 vCPUs (AMD EPYC).", "PBEsol search for the perfect crystal's volume, in the DFT code (3 atoms): 7 s on 8 vCPUs (AMD EPYC).", "PBEsol single points on r²SCAN's structures, in the DFT code (36 atoms): 171 s on 16 vCPUs (AMD EPYC).", "RPBE search for the perfect crystal's volume, in the DFT code (3 atoms): 8 s on 8 vCPUs (AMD EPYC).", "RPBE single points on r²SCAN's structures, in the DFT code (36 atoms): 145 s on 16 vCPUs (AMD EPYC).", "LDA search for the perfect crystal's volume, in the DFT code (3 atoms): 5 s on 8 vCPUs (AMD EPYC).", "LDA single points on r²SCAN's structures, in the DFT code (36 atoms): 160 s on 16 vCPUs (AMD EPYC)."]}